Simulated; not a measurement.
{"formula": "LaNi2Ag3", "space_group": "P6/mmm", "property": "plasma frequency and Fermi velocity", "method": {"name": "r²SCAN", "program": "The DFT code and BoltzTraP2 26.3.1", "known_error": "In our tests on 28 metals, its plasma frequencies missed the measured ones by 13% in the median and were mostly too high, most of all in the magnets Fe and FeSn, at 1.7 and 2.6 times the measured."}, "notes": ["BoltzTraP2 interpolated the bands from 363 irreducible k-points. The sums over the Fermi surface are at 300 K, without spin–orbit coupling. The plasma frequency is Drude's, unscreened. All electrons are taken to have one mean free path λ, which isn't calculated. Correlations that make electrons heavier are left out."], "structure": {"cell": {"a": 5.39, "c": 4.314}, "sites": [["La", "1a", 0, 0, 0], ["Ni", "2c", "1/3", "2/3", 0], ["Ag", "3g", 0.5, 0, 0.5]], "relaxed_in": "r²SCAN", "starting_structure": "a guess, made by putting other elements into another crystal's structure, and relaxing or resizing it with learned potentials"}, "values": {"plasma_frequency_eV": 3.66, "rms_fermi_velocity_1e5_m_per_s": 5.3, "resistivity_times_mean_free_path_1e-16_ohm_m2": 20.7, "lowest_plasma_frequency_eV": 3.35, "highest_plasma_frequency_eV": 4.23, "resistivity_times_mean_free_path_along_best_axis_1e-16_ohm_m2": 16.2, "resistivity_times_mean_free_path_along_worst_axis_1e-16_ohm_m2": 24.1}, "ground_state": {"method": "r²SCAN", "program": "dft", "energy_above_hull_meV_per_atom": 147, "magnetic_order": "none"}, "notes_on_the_results": {"notes": ["The plasma frequency is 3.35 eV in the ab plane and 4.23 along c, with a root mean square of 3.66. On their own k-mesh, these sums have 0.33 states per eV and atom at the Fermi level.", "The resistivity times λ is 24.1 × 10⁻¹⁶ Ω m² in the ab plane and 16.2 along c, with a harmonic mean of 20.7."]}, "run_times": {"this_property": ["r²SCAN single point with band energies, 4 runs (6 atoms, 576 k-points): from 13 s (bands at 72 k-points) to 32 s (bands at 320 k-points) on 4 vCPUs (Intel Xeon), summing to 92 s.", "r²SCAN single point with band energies (6 atoms, 576 k-points, bands at 363 k-points): 13 s on 16 vCPUs (Intel Xeon).", "BoltzTraP2, band interpolation and Boltzmann transport, 3 runs (6 atoms): from 5 s (5 bands, 152 irreducible k-points) to 8 s (6 bands, 363 irreducible k-points) on 4 vCPUs (AMD EPYC), summing to 20 s.", "Together these used 11 vCPU-minutes."]}}